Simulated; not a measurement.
{"formula": "Ni8RuSe8", "space_group": "Fm-3m", "property": "magnetocrystalline anisotropy and orbital moments", "method": {"name": "r²SCAN with spin–orbit coupling, by second variation with a local stand-in for r²SCAN's exchange–correlation kernel in the spins' response", "program": "dft", "known_error": "We haven't tested its orbital moments against measurements."}, "notes": ["Orbital moments are means over a site's atoms, within atomic spheres, in second variation, and positive where parallel to the atom's spin.", "The finest k-mesh has 125 points, with 158 empty bands and a smearing of 0.1 eV."], "caution": "The crystal's structure or ground state is in some doubt; see the notes after the results.", "values": {"anisotropy_constant_MJ_per_m3": null, "spin_magnetisation_T": 0.06, "orbital_moments_μB": {"spins along a": {"Ni": 0.009}}}, "structure": {"cell": {"a": 10.445}, "sites": [["Ni", "32f", 0.3768, 0.3768, 0.3768], ["Ru", "4a", 0, 0, 0], ["Se", "8c", 0.25, 0.25, 0.25], ["Se", "24e", 0.2385, 0, 0]], "relaxed_in": "r²SCAN", "starting_structure": "a guess, made by putting other elements into another crystal's structure, and relaxing or resizing it with learned potentials"}, "ground_state": {"method": "r²SCAN", "program": "dft", "energy_above_hull_meV_per_atom": 0, "magnetic_order": "ferromagnetic", "kind_of_order_is_decided_in_this_method": false}, "notes_on_the_results": {"notes": ["Spin–orbit coupling is added to the collinear state by second variation. In r²SCAN the spin moments within atomic spheres are Ni 0.15 μB.", "The crystal and its order are cubic, so to second order in the coupling no direction is favoured. The fourth-order constant that is left isn't calculated. In a metal it is usually some hundredths of a MJ/m³, but can be much more where an atom has a large orbital moment.", "The remaining notes are on the crystal's structure and ground state.", "The magnetic order is undecided, since the lowest states are too close to rank with confidence. DFT often gives a metal weak moments that the real one lacks, so this one's may not be real."]}, "run_times": {"this_property": ["r²SCAN single point with force-theorem magnetic anisotropy (17 atoms, 5×5×5 k-mesh, spin-polarised): 88 s on 4 vCPUs (AMD EPYC)."]}}